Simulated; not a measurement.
{"formula": "KTcF8", "space_group": "P4/nmm", "property": "effective masses", "method": {"name": "r²SCAN without spin–orbit coupling or phonons, as the bare bands' conductivity masses, averaged over each edge's carriers at 300 K", "program": "The DFT code and BoltzTraP2 26.3.1"}, "notes": ["A carrier's mass is the harmonic mean over directions.", "The distance to the next band is the least at one k-point, among the states within 0.1 eV of the edge.", "A density-of-states mass gives the effective density of states at 300 K, and can lie under the conductivity mass where a band isn't parabolic.", "Values are capped at 50 mₑ. A heavier mass is only rough, and the interpolation's noise can make it far too light.", "The remaining notes are on the crystal's structure and ground state.", "The gap of a halide in r²SCAN is typically 25 to 35% too narrow, by our tests."], "caution": "Some of these results are doubtful; see the notes after them.", "structure": {"origin_choice": 2, "cell": {"a": 7.306, "c": 4.929}, "sites": [["K", "2a", 0.75, 0.25, 0], ["Tc", "2c", 0.25, 0.25, 0.3923], ["F", "8i", 0.25, 0.0309, 0.5949], ["F", "8j", 0.0962, 0.0962, 0.1795]], "relaxed_in": "r²SCAN", "starting_structure": "a guess, made by putting other elements into another crystal's structure, and relaxing or resizing it with learned potentials"}, "values": {"electron_mass_mₑ": 9.4, "electron_masses_by_direction_mₑ": {"in the ab plane": "over 50", "along c": 3.3}, "electron_density_of_states_mass_mₑ": 15, "effective_density_of_conduction_states_at_300_K_per_cm3": 1.4e+21, "conduction_bottom_at": "Γ", "distance_to_the_next_conduction_band_eV": 0.0, "hole_mass_mₑ": 17, "hole_masses_by_direction_mₑ": {"in the ab plane": 12, "along c": "over 50"}, "hole_density_of_states_mass_mₑ": 14, "effective_density_of_valence_states_at_300_K_per_cm3": 1.3e+21, "valence_top_at": "Z", "distance_to_the_next_valence_band_eV": 0.0}, "ground_state": {"method": "r²SCAN", "program": "dft", "energy_above_hull_meV_per_atom": 0, "magnetic_order": "none"}, "notes_on_the_results": {"notes": ["Electrons, whose edge lies at Γ: 180 mₑ in the ab plane and 3.27 along c, with a harmonic mean of 9.45. Their density-of-states mass, with all bands and valleys, is 14.7 mₑ. At the edge's own wavevector, the next band lies 0.02 eV higher. Among the states within 0.1 eV of the edge, that vertical distance falls to zero.", "Holes, whose edge lies at Z: 12.4 mₑ in the ab plane and 56 along c, with a harmonic mean of 16.8. Their density-of-states mass, with all bands and valleys, is 13.8 mₑ. At the edge's own wavevector, the next band lies 0.17 eV lower. Among the states within 0.1 eV of the edge, that vertical distance falls to zero.", "The gap of these bands, 1.18 eV, is well under HSE06's with spin–orbit coupling, 2.54, so their edges may be other states than the real ones, or have other shapes."], "on_the_method": {"known_error": "We have no test on bands as narrow as its electrons' and holes', whose masses depend strongly on the functional, and whose real carriers often hop as small polarons."}}, "run_times": {"this_property": ["r²SCAN single point with band energies, 3 runs (20 atoms, 48 k-points): from 15 s (bands at 33 k-points) to 18 s (bands at 10 k-points) on 4 vCPUs (Intel Xeon), summing to 48 s.", "r²SCAN single point with band energies, 3 runs (20 atoms, 48 k-points): from 11 s (bands at 123 k-points) to 18 s (bands at 320 k-points) on 16 vCPUs (AMD EPYC), summing to 44 s.", "BoltzTraP2, band interpolation and Boltzmann transport (20 atoms, 8 bands, 126 irreducible k-points): 5 s on 4 vCPUs (Intel Xeon).", "Together these used 15 vCPU-minutes."]}}